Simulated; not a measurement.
{"formula": "Ag4MnGe2S7", "space_group": "Cc", "property": "orbital make-up of the electronic states", "method": {"name": "r²SCAN, with Löwdin's projections of the states", "program": "our DFT code", "known_error": "In our tests on 61 crystals, our DFT code and VASP agreed within 0.05 eV on a centre and 1 point on a share nine times in ten, but another choice of orbitals often changes a share by 10 to 60% of itself, and typically moves a centre by 0.1 eV, or by 0.3 for an early metal's d and 0.7 for a metal's p."}, "notes": ["Our DFT code projects the states on free atoms' orbitals, made orthogonal by Löwdin's method, and our own script averages over energy, so counts and shares are approximate.", "A shell's centre is the mean energy of the middle 80% of its filled states, over all its element's atoms, and its marks are the means around their 10% and 90% points. Its count includes its share of the bonds, so a formally empty shell has one too.", "Energies are from the valence-band top, and states are counted down to −12 eV, or −17 for Ge 4s, Ge 4p and S 3p. A shell may have gaps between its marks, so its centre is a mean and needn't be a level. Weight in a distant band can pull a mark far out, and the centre too.", "The shares of the highest filled and the lowest empty state are means over any states that are degenerate with them. Those within 0.3 eV can differ, since a flatter band nearby can outweigh that state.", "The remaining notes are on the crystal's structure and ground state.", "r²SCAN can choose the wrong magnetic order, or give one to a crystal that really has none."], "caution": "Some of these results are doubtful; see the notes after them.", "values": {"filled_shells": {"Ag 4d": {"electrons_per_atom": 9.8, "centre_eV": -2.99, "lower_mark_eV": -4.3, "upper_mark_eV": -1.2}, "Mn 3d": {"electrons_per_atom": 5.3, "centre_eV": -2.75, "lower_mark_eV": -4.3, "upper_mark_eV": -1.0}, "Ge 4s": {"electrons_per_atom": 1.2, "centre_eV": -10.49, "lower_mark_eV": -14.8, "upper_mark_eV": -6.4}, "Ge 4p": {"electrons_per_atom": 2.2, "centre_eV": null, "lower_mark_eV": null, "upper_mark_eV": -2.2}, "S 3p": {"electrons_per_atom": 4.8, "centre_eV": -3.15, "lower_mark_eV": -5.7, "upper_mark_eV": -0.6}}, "shares_within_0.3_eV_of_the_valence_band_top_percent": {"S 3p": 63, "Ag 4d": 28, "Mn 3d": 5, "Ge 4p": 1, "the rest": 3}, "shares_within_0.3_eV_of_the_conduction_band_bottom_percent": {"S 3p": 24, "Ge 4s": 19, "Mn 3d": 7, "Ge 4p": 2, "Ag 4d": 2, "the rest": 47}, "shares_of_the_highest_filled_state_percent": {"S 3p": 64, "Ag 4d": 26, "Mn 3d": 7, "Ge 4p": 1, "the rest": 3}, "shares_of_the_lowest_empty_state_percent": {"Ge 4s": 18, "S 3p": 16, "Ge 4p": 1, "Ag 4d": 1, "Mn 3d": 1, "the rest": 63}}, "structure": {"cell": {"a": 17.499, "b": 6.776, "c": 10.463, "beta": 93.29}, "sites": [["Ag", "4a", 0, 0.1222, 0], ["Ag", "4a", 0.0596, 0.3164, 0.3444], ["Ag", "4a", 0.2143, 0.3017, 0.0687], ["Ag", "4a", 0.2771, 0.1676, 0.4489], ["Mn", "4a", 0.4307, 0.1805, 0.1574], ["Ge", "4a", 0.1408, 0.1731, 0.7396], ["Ge", "4a", 0.3533, 0.3265, 0.7943], ["S", "4a", 0.0495, 0.2073, 0.582], ["S", "4a", 0.1042, 0.3332, 0.9072], ["S", "4a", 0.1745, 0.135, 0.2705], ["S", "4a", 0.245, 0.3348, 0.6575], ["S", "4a", 0.3353, 0.1785, 0.9788], ["S", "4a", 0.3846, 0.3615, 0.3368], ["S", "4a", 0.4443, 0.1753, 0.6916]], "relaxed_in": "r²SCAN", "starting_structure": "a guess, made by putting other elements into another crystal's structure, and relaxing or resizing it with learned potentials"}, "ground_state": {"method": "r²SCAN", "program": "our DFT code", "energy_above_hull_meV_per_atom": 1, "magnetic_order": "antiferromagnetic"}, "notes_on_the_results": {"notes": ["Part of Ge 4p lies far down, among the s bands, which pull its lower mark down to −13.2 eV, and can pull its centre too, which comes out at −6.77 eV, so neither is given as a value.", "The rest of the states lies in shells that aren't named, such as most elements' outer s, or in no orbital, as between the atoms. At the conduction-band bottom it is so large that the named shells are a poor description. Most metals' empty p shells aren't projected on, so their neighbours' counts and shares take in part of that weight.", "The remaining notes are on the crystal's structure and ground state.", "Without a U, the gap in r²SCAN of a compound with moments on an open d shell can be several times too narrow."]}, "run_times": {"this_property": ["Our DFT code, r²SCAN single point with density of states (56 atoms, 3×3×3 k-mesh, 210-point k-mesh for the density of states, spin-polarised): 66 min on 16 vCPUs (AMD EPYC)."]}}